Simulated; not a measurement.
{"formula": "Fr2PbCl4", "space_group": "I4/mmm", "property": "Bader charges", "method": {"name": "r²SCAN+rVV10, with Bader's analysis of the density", "program": "our DFT code", "known_error": "In our tests on over 100 crystals, our DFT code's and VASP's mean charges of an element differed by 0.01 e in the median, and by about 0.3 e at most, in perchlorates, where our DFT code's match a calculation with all the electrons."}, "notes": ["Sites are numbered by element in the order of the structure's list, and are given only where an element's atoms differ by 0.05 e or more.", "A Bader charge is not an oxidation state: in a salt it's usually smaller, and in an alloy it also counts how the atoms share the space.", "Our own script averages the atoms' charges, and gives any maximum of the density on a bond between two like atoms of a non-metal or metalloid to those atoms.", "The values leave out spin–orbit coupling.", "The remaining notes are on the crystal's structure and ground state.", "Nearly all the compounds of Fr from which the hull is built are copies of like elements' compounds, so a missing competing phase is likelier than usual.", "Without spin–orbit coupling, the gap in r²SCAN+rVV10 of a halide of Tl or Pb is typically about 10% too narrow.", "With spin–orbit coupling a gap in r²SCAN+rVV10 is usually too narrow, so it needn't be nearer the real one than the gap without."], "structure": {"cell": {"a": 5.603, "c": 17.546}, "sites": [["Fr", "4e", 0, 0, 0.3594], ["Pb", "2a", 0, 0, 0], ["Cl", "4c", 0, 0.5, 0], ["Cl", "4e", 0, 0, 0.163]], "relaxed_in": "r²SCAN+rVV10", "starting_structure": "a guess, made by putting other elements into another crystal's structure, with its cell estimated from like compounds, by learned potentials and a fit to DFT's volumes"}, "values": {"mean_charges_e": {"Fr": 0.89, "Pb": 1.3, "Cl": -0.77}, "charges_of_unlike_sites_e": {"Cl1": -0.74, "Cl2": -0.8}, "mean_basin_volumes_Å3": {"Fr": 45.6, "Pb": 22.6, "Cl": 36.4}}, "ground_state": {"method": "r²SCAN+rVV10", "program": "our DFT code", "energy_above_hull_meV_per_atom": 17, "magnetic_order": "none"}, "notes_on_the_results": {"notes": ["The basins leave out 6% of the cell, where the density is under 0.001 electrons per bohr³."]}, "run_times": {"this_property": ["Our DFT code, r²SCAN+rVV10 single point with Bader charges (7 atoms, 147 k-points): 31 s on 4 vCPUs (Intel Xeon)."]}}